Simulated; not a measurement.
{"formula": "FrNiPS4", "space_group": "I4/mcm", "property": "effective masses", "method": {"name": "r²SCAN+rVV10 without spin–orbit coupling or phonons, as the bare bands' conductivity masses, averaged over each edge's carriers at 300 K", "program": "The DFT code and BoltzTraP2 26.3.1"}, "notes": ["A carrier's mass is the harmonic mean over directions.", "The distance to the next band is the least at one k-point, among the states within 0.1 eV of the edge.", "Coordinates of k are in the reciprocal axes of the conventional cell.", "The remaining notes are on the crystal's structure and ground state.", "Nearly all the compounds of Fr from which the hull is built are copies of like elements' compounds, so a missing competing phase is likelier than usual.", "The gap in r²SCAN+rVV10 is typically 20 to 30% too narrow, by our tests."], "caution": "Some of these results are doubtful; see the notes after them.", "structure": {"cell": {"a": 8.605, "c": 11.795}, "sites": [["Fr", "4a", 0, 0, 0.25], ["Ni", "4d", 0, 0.5, 0], ["P", "4b", 0, 0.5, 0.25], ["S", "16l", 0.1253, 0.6253, 0.1343]], "relaxed_in": "r²SCAN+rVV10", "starting_structure": "a guess, made by putting other elements into another crystal's structure, with its cell estimated from like compounds, by learned potentials and a fit to DFT's volumes"}, "values": {"electron_mass_mₑ": 1.3, "electron_masses_by_direction_mₑ": {"in the ab plane": 1.4, "along c": 1.2}, "electron_density_of_states_mass_mₑ": 2.2, "effective_density_of_conduction_states_at_300_K_per_cm3": 8.4e+19, "conduction_bottom_at": "zone-boundary point k = (0.5, 0.5, 0)", "distance_to_the_next_conduction_band_eV": 0.26, "hole_mass_mₑ": 5.0, "hole_masses_by_direction_mₑ": {"in the ab plane": 31, "along c": 1.9}, "hole_density_of_states_mass_mₑ": 7.1, "effective_density_of_valence_states_at_300_K_per_cm3": 4.7e+20, "valence_top_at": "Γ", "distance_to_the_next_valence_band_eV": 0.11}, "ground_state": {"method": "r²SCAN+rVV10", "program": "dft", "energy_above_hull_meV_per_atom": 55, "magnetic_order": "none"}, "notes_on_the_results": {"notes": ["The gap of these bands, 1.26 eV, is well under HSE06's with spin–orbit coupling, 2.99, but HSE06 can overstate the gaps of such compounds, so either may be the nearer."], "on_the_method": {"known_error": "We have no test on bands as narrow as its holes', whose masses depend strongly on the functional, and whose real carriers often hop as small polarons."}}, "run_times": {"this_property": ["r²SCAN+rVV10 single point with band energies (14 atoms, 3×3×3 k-mesh, bands at 18 k-points): 63 s on 4 vCPUs (Intel Xeon).", "r²SCAN+rVV10 single point with band energies, 5 runs (14 atoms, 3×3×3 k-mesh): from 24 s (bands at 40 k-points) to 59 s (bands at 320 k-points) on 16 vCPUs (Intel Xeon), summing to 3.5 min.", "BoltzTraP2, band interpolation and Boltzmann transport (14 atoms, 8 bands, 397 irreducible k-points): 10 s on 4 vCPUs (AMD EPYC).", "Together these used 61 vCPU-minutes."]}}